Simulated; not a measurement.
{"property": "segregation of a dopant, solute or vacancy to a planar fault", "host": "InN", "host_structure": "wurtzite", "fault": "I2 stacking fault on (0 0 0 1)", "guest": "Sb on a site of In, at a charge of +2", "series": ["Guests on sites of In at the I2 stacking fault on (0 0 0 1) in wurtzite InN"], "definition": "A segregation energy is that of the cell with the guest at a site, less that with it at the reference, 11.1 Å from the fault's middle. A negative one means that the fault binds the guest. The cell has a uniform background of opposite charge, and no free carriers. The record is for this charge alone, which needn't be the stable one. The fault is polar: in r²SCAN an electron's potential energy steps by −0.19 eV across it, as the height rises towards the cation face. So a guest of charge +2 lies 0.380 eV higher anywhere above the fault, until free carriers screen the step. Its energies are shifted to count from the crystal on the other side, with the repeated cell's own field taken out. Every method takes r²SCAN's step, so they agree more than they otherwise would.", "method": "r²SCAN, with plane waves and PAW, in a fixed periodic cell of 192 sites, in which the faults lie 23 Å apart and the guest 12.3 Å from its images. The learned potential PET-MAD, which knows no charge, relaxed 24 starts, with the guest or its neighbours pushed off each site. r²SCAN relaxed every atom, from each ideal site, shaken and without symmetry. The plane waves faded out smoothly about a cutoff of 510 eV, with Gaussian smearing of 0.01 eV, and energies are taken to zero width. The k-mesh was 2×2×1, shifted off Γ. The DFT code's search for lower electronic states ran on each final structure, and included magnetic ones. HSE06 and PBEsol repeated the main sites as single points on r²SCAN's structures, at 480 and 480 eV. The structures were scaled by 0.998 for PBEsol, which brings the pure host to that functional's own volume. There is no spin–orbit coupling, and no vibration or temperature. Neighbours are listed out to 2.64 Å, or to 1.22 times the nearest one's distance if that is more.", "known_errors": "No segregation energy has been checked against a measurement. Wider or longer cells moved ten guests' energies by 0.003 eV (3%) on average, and at most by 0.019. A search with about three times the starts, and harder shakes, changed one of 32 cases drawn at random by over 0.01 eV: an interstitial H, by 0.08. None of those guests had a lone pair.", "segregation_energy_on_the_site_nearest_the_fault's_middle_eV": {"r2SCAN": 0.21, "HSE06": 0.214, "PBEsol": 0.209}, "agreement": "The methods agree on the sign. They span 0.005, or 2% of their mean size.", "lowest_site_near_the_fault": {"height_ang": -5.39, "segregation_energy_eV": {"r2SCAN": -0.002, "HSE06": -0.013, "PBEsol": 0.009}}, "sites": [{"height_ang": 0.35, "segregation_energy_eV": {"r2SCAN": 0.21, "HSE06": 0.214, "PBEsol": 0.209}, "r2SCAN": {"without_the_guest": {"stacking": "cubic", "neighbours_ang": "3 N at 2.166, 1 N at 2.174", "bader_charge_e": 1.54}, "neighbours_ang": "4 N at 2.028", "move_off_the_site_ang": 0.0, "bader_charge_e": 2.26, "gap_on_a_mesh_that_misses_the_band_edges_eV": 0.88}}, {"height_ang": -2.53, "segregation_energy_eV": {"r2SCAN": 0.035, "HSE06": 0.028, "PBEsol": 0.041}, "r2SCAN": {"without_the_guest": {"stacking": "cubic", "neighbours_ang": "3 N at 2.164, 1 N at 2.174", "bader_charge_e": 1.55}, "neighbours_ang": "3 N at 2.025, 1 N at 2.030", "move_off_the_site_ang": 0.01, "bader_charge_e": 2.28, "gap_on_a_mesh_that_misses_the_band_edges_eV": 0.95}}, {"height_ang": 3.22, "segregation_energy_eV": {"r2SCAN": 0.37}, "r2SCAN": {"without_the_guest": {"stacking": "hexagonal", "neighbours_ang": "4 N at 2.165", "bader_charge_e": 1.54}, "neighbours_ang": "4 N at 2.026", "move_off_the_site_ang": 0.0, "bader_charge_e": 2.27, "gap_on_a_mesh_that_misses_the_band_edges_eV": 0.86}}, {"height_ang": -5.39, "segregation_energy_eV": {"r2SCAN": -0.002, "HSE06": -0.013, "PBEsol": 0.009}, "r2SCAN": {"without_the_guest": {"stacking": "hexagonal", "neighbours_ang": "3 N at 2.163, 1 N at 2.168", "bader_charge_e": 1.55}, "neighbours_ang": "4 N at 2.024", "move_off_the_site_ang": 0.01, "bader_charge_e": 2.29, "gap_on_a_mesh_that_misses_the_band_edges_eV": 1.01}}, {"height_ang": 8.95, "segregation_energy_eV": {"r2SCAN": 0.383}, "r2SCAN": {"without_the_guest": {"stacking": "hexagonal", "neighbours_ang": "3 N at 2.163, 1 N at 2.168", "bader_charge_e": 1.55}, "neighbours_ang": "4 N at 2.024", "move_off_the_site_ang": 0.01, "bader_charge_e": 2.29, "gap_on_a_mesh_that_misses_the_band_edges_eV": 0.92}}, {"height_ang": -11.12, "role": "the reference", "stands_at_eV": 0.0, "r2SCAN": {"without_the_guest": {"stacking": "hexagonal", "neighbours_ang": "3 N at 2.163, 1 N at 2.168", "bader_charge_e": 1.55}, "neighbours_ang": "4 N at 2.024", "move_off_the_site_ang": 0.01, "bader_charge_e": 2.29, "gap_on_a_mesh_that_misses_the_band_edges_eV": 0.98}}], "clean_fault_r2SCAN": {"energy_mJ_per_m2": 83.4, "expansion_along_the_normal_ang": 0.038, "volume_for_each_site_ang3": 15.62}, "perfect_crystal_r2SCAN": {"space_group": "P6_3mc (186)", "unstrained_cell_to_which_the_indices_refer": {"a_ang": 3.548, "b_ang": 3.548, "c_ang": 5.722, "alpha": 90.0, "beta": 90.0, "gamma": 120.0}, "bulk_modulus_at_fixed_shape_and_sites_GPa": 140, "unstrained_gap_eV": 0.08}, "structures_r2SCAN": {"about": "The atoms are those nearest the guest, in Å from it, with z along the fault's normal.", "cell_ang": [[10.643, -6.145, 0.0], [0.0, 12.289, 0.0], [-1.774, -1.024, 22.926]], "at_a_height_of_0.35_ang": ["Sb 0.000 0.000 0.000", "N -1.659 -0.958 -0.663", "N 0.000 1.916 -0.663", "N 1.659 -0.958 -0.663", "N 0.001 0.000 2.029", "In -1.807 1.044 2.880", "In 0.001 -2.087 2.880", "In 1.809 1.044 2.880", "In -1.763 -1.018 -2.931", "In 0.000 2.035 -2.931", "In 1.762 -1.018 -2.931", "In -3.571 0.028 0.013", "In 1.811 3.079 0.013", "In 3.572 0.029 0.014", "In -1.761 -3.107 0.014", "In 1.761 -3.107 0.014", "In -1.810 3.079 0.014"], "at_the_reference": ["Sb 0.000 0.000 0.000", "N 1.658 0.958 -0.656", "N 0.000 -1.915 -0.655", "N -1.658 0.958 -0.656", "N 0.000 0.000 2.025", "In 1.807 1.043 2.872", "In 0.000 -2.087 2.872", "In -1.807 1.043 2.873", "In 0.000 -2.041 -2.914", "In 1.768 1.021 -2.914", "In -1.768 1.021 -2.914", "N 0.000 0.000 -3.560", "In 3.571 -0.030 0.015", "In -3.571 -0.030 0.015", "In 1.760 3.108 0.015", "In -1.811 -3.078 0.015", "In 1.811 -3.078 0.015", "In -1.760 3.108 0.015"]}, "run_times": ["r²SCAN relaxation of the perfect crystal, in the DFT code (4 atoms): 14 s on 8 vCPUs (AMD EPYC).", "r²SCAN relaxation of a fault, with single points of it and of the perfect crystal, in the DFT code, 2 runs (16 to 36 atoms): 78 to 188 s each on 16 vCPUs (AMD EPYC).", "a search of a guest's sites and forms on the learned potential PET-MAD (192 atoms): 137 s on 16 vCPUs (AMD EPYC).", "r²SCAN runs of the wide cell without a guest, in the DFT code, 2 runs (192 atoms): 34 to 160 s each on 16 vCPUs (AMD EPYC, Intel Xeon).", "r²SCAN relaxation and single point of a guest at one site, in the DFT code, 6 runs (192 atoms): 814 to 953 s each on 16 vCPUs (AMD EPYC 9755).", "HSE06 single points on r²SCAN's structures, in the DFT code (192 atoms): 98 s on one H100.", "PBEsol search for the perfect crystal's volume, in the DFT code (4 atoms): 5 s on 8 vCPUs (AMD EPYC).", "PBEsol single points on r²SCAN's structures, in the DFT code, 4 runs (192 atoms): 437 to 520 s each on 16 vCPUs (AMD EPYC 9755)."]}